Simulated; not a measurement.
{"formula": "MnPd2Pt5", "space_group": "I4/mmm", "property": "magnetocrystalline anisotropy and orbital moments", "method": {"name": "r²SCAN with spin–orbit coupling, in the projected form, by second variation, summed by tetrahedra", "program": "dft", "known_error": "On 20 ferromagnetic metals in our tests, given their measured structures and orders, it had the measured easy direction for 16 and the anisotropy constant within a factor of two for 10, but another order can reverse its sign. r²SCAN has no unique form for spins that can tilt. On 60 random magnets with small cells, in the DFT code but with smearing, older PAW data and coarser k-meshes, the spin–orbit part in its multicollinear form, which we trust less, differed from the projected form's by a median of 21%, and had the other sign for 6. In the projected form, second variation came within 10% of self-consistent runs for 56 of the 58 of those that had both."}, "notes": ["The anisotropy field is 2K/M, the magnetic hardness is √(K/μ₀M²), and the bound on the energy product is for a coercivity as large as that field.", "With so heavy an element, second variation can be a third off a self-consistent result.", "The anisotropy is for 0 K, and includes the dipolar energy. We haven't tested the orbital moments against measurements.", "An element's sites are numbered as they come in the structure.", "The remaining notes are on the crystal's structure and ground state.", "r²SCAN can give a metal moments that are too large, or that the real one lacks, and can choose the wrong order."], "structure": {"cell": {"a": 3.904, "c": 15.776}, "sites": [["Mn", "2a", 0, 0, 0], ["Pd", "4e", 0, 0, 0.2533], ["Pt", "2b", 0, 0, 0.5], ["Pt", "8g", 0, 0.5, 0.1224]], "relaxed_in": "r²SCAN", "starting_structure": "a guess, made by putting other elements into another crystal's structure, and relaxing or resizing it with learned potentials"}, "values": {"anisotropy_constant_MJ_per_m3": 2.89, "anisotropy_energy_meV_per_magnetic_atom": 2.2, "easy_axis": "c", "direction_is_clear_of_the_k_point_error": true, "anisotropy_field_T": 14, "magnetic_hardness_parameter": 3.63, "bound_on_the_energy_product_kJ_per_m3": 55, "spin_magnetisation_T": 0.53, "orbital_moments_μB": {"spins along c": {"Mn": 0.026, "Pd": 0.017, "Pt1": 0.026, "Pt2": 0.02}, "spins along [110]": {"Mn": 0.032, "Pd": 0.008, "Pt1": 0.024, "Pt2": 0.026}}}, "ground_state": {"method": "r²SCAN", "program": "dft", "energy_above_hull_meV_per_atom": 0, "magnetic_order": "ferromagnetic"}, "notes_on_the_results": {"notes": ["Spin–orbit coupling is added to the collinear state by second variation. In r²SCAN the spin moments within atomic spheres are Mn 4.08, Pd 0.17, Pt1 0.26, Pt2 0.19 μB.", "The easy axis is c. Spins at right angles to it, along [110], cost 2.17 meV per magnetic atom more, so K = 2.89 MJ/m³, to within about 0.21 from the k-points and how they are summed.", "In meV per magnetic atom, the energy along [110] less that along c is made of +2.24 from spin–orbit coupling in second variation with smearing, −0.01 from removing the smearing and −0.06 from the dipolar fields between the atoms (without a sample's shape). Half the change in each element's spin–orbit energy is Mn −0.05, Pd −0.47, Pt +2.14. That splits what two elements cause together equally between them, and would add up to the first part if second order were exact.", "Orbital moments are means over a site's atoms, projected on orthogonalised (Löwdin) atomic orbitals, in second variation, and positive where parallel to the atom's spin.", "The dipolar part is summed over the spin density of the run without spin–orbit coupling. It leaves out each atom's field on itself, taking an atom to be all the points that lie nearest to it.", "In its projected form, r²SCAN sees the spin density only along the direction that is being tested, so a tilt of the spins away from that direction has no exchange field.", "The finest k-mesh has 4,096 points. The directions' energies are summed on it by tetrahedra, which have no smearing but converge more slowly with the k-mesh. The density, the spin and orbital moments and the elements' shares have a Gaussian smearing of 0.1 eV. The PAW data and the cutoff, of 627 eV, are the defaults of the DFT code."]}, "run_times": {"this_property": ["r²SCAN single point (8 atoms, 512 k-points, spin-polarised): 35 s on 4 vCPUs (Intel Xeon).", "NumPy and SciPy, dipolar sum over the spin density: 4 s on 4 vCPUs (Intel Xeon).", "r²SCAN single point with force-theorem magnetic anisotropy, continued from the converged state, 2 runs (8 atoms, 512 k-points, spin-polarised): 1.9 min and 5.4 min (4,096-point k-mesh for the non-self-consistent bands) on 4 vCPUs (Intel Xeon).", "Together these used 31 vCPU-minutes."]}}